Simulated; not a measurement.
{"title": "Ga (adatom) + Si (top layer) → Ga (top layer) + Si (adatom), on Si(001)-2×1", "sort": "incorporation of an adatom", "process": "epitaxy on Si from the vapour, or its doping, pretreatment or contamination", "equation": "Ga (adatom) + Si (top layer) → Ga (top layer) + Si (adatom)", "surface": "Si(001)-2×1: rows of dimers, eight to a cell. It is clean.", "series": [{"series": "incorporation of an adatom, as the dopant changes (crystal: Si; face: (001)-2×1; cover: none)", "what_changes": "the dopant", "here": "Ga"}, {"series": "incorporation of an adatom, as the crystal changes (dopant: Ga; face: (001)-2×1; cover: none)", "what_changes": "the crystal", "here": "Si"}, {"series": "incorporation of an adatom, as the strain changes (dopant: Ga; crystal: Si; face: (001)-2×1; cover: none)", "what_changes": "the strain", "here": "none"}, {"series": "incorporation of an adatom, as the top layers change (dopant: Ga; crystal: Si; face: (001)-2×1; cover: none)", "what_changes": "the top layers", "here": "the crystal's own"}], "method": {"slab": "The slab has 7 atomic layers, and was built at the bulk's r²SCAN+rVV10 lattice constants. Its lowest two layers are held, as is the underside's ending of H. The top's reconstruction and cover were chosen, and weren't tested against others. For this record DFT relaxed all but the 64 held atoms of the slab's 145 (GaSi₁₁₂H₃₂), in a periodic cell of 15.37 by 15.37 Å at 90° (2.36 nm²) that is 25 Å high.", "dft": "Plane-wave PAW DFT in our DFT code, with a cutoff of 510 eV (around which the plane waves fade out), the single k-point (0.25, 0.25), Gaussian smearing of 0.02 eV and a dipole correction. Structures were converged on r²SCAN+rVV10's own forces, to 0.03 eV/Å unless a doubt says otherwise, by our optimiser, in which a learned potential only chooses the next point. Each energy is then a single point with a search for lower electronic states, magnetic ones included. The values in HSE06-D3(BJ), rev-vdW-DF2 and RPBE are such single points on r²SCAN+rVV10's structures, and not those methods' own minima or saddles. RPBE has no dispersion term, so can put a state that dispersion binds, as it does a large adsorbed molecule, far too high.", "search": "Where a state's sites or forms were searched, that was done with the potential PET-MAD (PET-MAD-S 1.6, learned from r²SCAN without spin), with D3(BJ) added. DFT relaxed the lowest few, and its lowest is given, passing over any that were seen to have split or swapped atoms. A lower form may exist.", "warnings": "The optimiser's points go through the program's interface for dynamics, which can warn of a trajectory's energy whenever the search jumps to an unrelated structure. A real change of electronic state at a given structure shows against its single point, and is then listed as a doubt."}, "known_errors": ["This sort of energy hasn't been checked against measurements.", "On our structures, mostly of non-metals, VASP's single points repeated 133 of r²SCAN+rVV10's barriers to 0.008 eV on average (1% of their mean size), and 159 reaction energies to 0.012 eV (1%). A finer k-mesh moved such values by under 0.01 eV on average (under 1%), and by 0.17 eV at most.", "Energies are electronic ones, extrapolated to no smearing, with no zero-point, thermal or entropy terms and no spin–orbit coupling. They hold for this slab and coverage, and the slab's size wasn't varied for this case."], "values": [{"quantity": "incorporation energy", "definition": "The change in energy as an adatom of Ga and one Si atom of the top layer swap roles, which is negative where that is favoured. Each adatom is in the lowest place that was found near the site, other than those in which it enters the lattice, which can be lower. No path between the two was calculated.", "eV": {"r²SCAN+rVV10": 0.05, "HSE06-D3(BJ)": 0.11, "rev-vdW-DF2": 0.25, "RPBE": 0.3}, "agreement": "The slab's 3 methods with dispersion agree on the sign, and span 0.20 eV. RPBE, without dispersion, has the same sign as r²SCAN+rVV10."}], "notes": ["HSE06-D3(BJ)'s values are less sure, since the program warned of the state “Ga as an adatom” and the state “Ga in the top layer, and the Si atom that it displaced as an adatom nearby” (dispersion reference change)."], "states": {"about": "All of these are r²SCAN+rVV10's, unless a key names another method. An atom's number is its place in the cell, and a bonded neighbour is any atom within about 1.3 times the sum of the covalent radii, which at a saddle can be a mere contact. Bader's charges are left out where their basins were doubtful, and on a slab with covalent bonds between like atoms, where their signs can mislead. Löwdin's are on another scale, and are too positive by the electrons that their orbitals miss, as their mean shows. Atoms' moments are Hirshfeld's. A slab's gap and edges are those of the whole thin slab at its k-points, surface states and underside included, so they aren't the material's own. Those points omit Γ, so they can overstate even the slab's gap, and serve only to compare states. The dipole is the whole cell's, and is positive where its positive end is on top.", "each": [{"state": "Ga as an adatom", "formula": "GaSi₁₁₂H₃₂", "forms_relaxed_by_dft": 8, "bonded_neighbours_Å": {"Ga145": "Si12 2.49, Si16 2.50, Si28 2.81", "Si11": "Si27 2.34, Si23 2.35, Si12 2.38"}, "loewdin_charges_e": {"Ga145": 0.19, "Si11": 0.05, "mean of all atoms": 0.04}, "moments_muB": {"cell": 1.0, "Si11": 0.55}, "gap_eV": {"r²SCAN+rVV10": 0.48, "HSE06-D3(BJ)": 0.83}, "band_edges_from_the_vacuum_eV": {"r²SCAN+rVV10": {"highest_filled": -5.08, "lowest_empty": -4.6}, "HSE06-D3(BJ)": {"highest_filled": -5.2, "lowest_empty": -4.37}}, "dipole_e_Å": -0.15, "positions_Å": "Si11 8.35 7.72 14.84; Si12 10.73 7.76 14.89; Si16 10.62 11.51 14.79; Si23 7.80 5.69 13.81; Si27 7.76 9.72 13.79; Si28 11.38 9.62 13.57; Ga145 11.24 9.69 16.38"}, {"state": "Ga in the top layer, and the Si atom that it displaced as an adatom nearby", "formula": "GaSi₁₁₂H₃₂", "forms_relaxed_by_dft": 8, "bonded_neighbours_Å": {"Si145": "Si16 2.36, Si12 2.38, Si28 2.43", "Ga11": "Si27 2.36, Si23 2.37, Si12 2.40"}, "loewdin_charges_e": {"Si145": 0.02, "Ga11": 0.08, "mean of all atoms": 0.04}, "moments_muB": {"cell": 1.0, "Si15": 0.55}, "gap_eV": {"r²SCAN+rVV10": 0.55, "HSE06-D3(BJ)": 0.9}, "band_edges_from_the_vacuum_eV": {"r²SCAN+rVV10": {"highest_filled": -5.15, "lowest_empty": -4.6}, "HSE06-D3(BJ)": {"highest_filled": -5.28, "lowest_empty": -4.38}}, "dipole_e_Å": -0.18, "positions_Å": "Ga11 8.59 7.73 14.69; Si12 10.95 7.82 15.11; Si16 10.73 11.36 15.02; Si23 7.73 5.71 13.80; Si27 7.66 9.69 13.76; Si28 11.49 9.57 13.55; Si145 12.19 9.71 15.87"}]}, "run_times": ["relaxations with the learned potential PET-MAD and D3(BJ), 2 runs (145 atoms): 271 to 951 s each on 8 vCPUs (AMD EPYC).", "r²SCAN+rVV10 relaxation in our DFT code, with the learned potential PET-MAD choosing the steps, 16 runs (145 atoms): 215 to 1,456 s each on 16 vCPUs (AMD EPYC, Intel Xeon).", "r²SCAN+rVV10 single point in our DFT code, with a search for lower electronic states, 16 runs (145 atoms): 110 to 514 s each on 16 vCPUs (AMD EPYC, Intel Xeon).", "rev-vdW-DF2 single point in our DFT code, with a search for lower electronic states, 2 runs (145 atoms): 84 to 134 s each on 16 vCPUs (AMD EPYC).", "RPBE single point in our DFT code, with a search for lower electronic states, 2 runs (145 atoms): 110 to 124 s each on 16 vCPUs (AMD EPYC).", "HSE06-D3(BJ) single point in our DFT code, with a search for lower electronic states, 2 runs (145 atoms): 19 to 24 s each on one H200."]}